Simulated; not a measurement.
{"material": "Fm-3m Cu(100) on P-4m2 AlInP₂(001) [zincblende (100)]", "family": "metals on semiconductors and insulators", "design": {"substrate": "AlInP2", "film": "Cu", "fit": 1}, "method": "One abrupt interface between two stoichiometric slabs in vacuum, at 0 K, with the film strained to the substrate. Indices are on the axes of each space group's standard setting. Each crystal was relaxed beforehand in r²SCAN+rVV10 in VASP. The learned potential PET-MAD ranked its faces and endings, and with D3 chose the arrangement, and but for magnetic metals and some other magnets set the film's thinning and inner displacements and each slab's far face, which DFT holds as they are. r²SCAN+rVV10 in our DFT code (PAW, 480 eV, dipole correction) relaxed up to 6 Å on each side of the interface, and the same atoms of each slab alone, for up to three pairs of endings. The values are those of the pair with the highest work of separation less the cost of its two cuts, which is the potential's less what the bare slabs gain in DFT. Band edges are those of the unstrained bulk crystals in HSE06, plus any spin–orbit shift from r²SCAN in VASP, lined up by the atoms' potentials in each slab's middle, and followed to the interface along any field there.", "check_against_measurements": {"summary": "The barriers were compared with published measurements on 249 pairs, whatever face was measured and with a pair's two barriers related by its measured gap, and were 0.45 eV off for electrons and 0.53 for holes (root mean square), with the largest misses on wide gaps. Their differences between two substrates under one metal beat predicting none, though for electrons only narrowly without the gaps of over 5 eV, but those between two metals on one substrate didn't: they were 0.44 eV off against 0.38, though 70% of those measured at 0.2 eV or more had the right sign. The works were compared with those of 62 pairs, mostly from liquid drops on ceramics or glass and then raised by 28% (the median by which the solid metals' calculated surface energies exceed their liquids' measured surface tensions), and were 0.76 J/m² too high on average, most of all on nitrides, SiC and diamond, and their differences were worse than predicting none (1.04 against 0.54 J/m²). The dipole is unchecked. Where two metals' barriers were calculated to differ by 0.65 eV or more, the measured difference was typically a third of that, so a ranking of metals is the calculation's, and may not hold in real contacts. The 25 electron barriers that were calculated at 0.6 eV or less, with 1.5 eV or more for holes, were 0.5 eV too low on average. About a fifth of the library was added after this comparison: most of its magnets, ordered alloys and semimetals, every crystal of over 24 atoms, and those with Pr, Nd or a noble gas. Eleven electron barriers with those metals, seven of them Cr's, were then 0.77 eV off, or 0.43 without Cr on BN, which was 2.2 eV too low. Three more were stopped unfinished.", "properties": {"electron barrier": {"bar": "missed, with an error in a change of substrate of 0.63 eV, against a bar of 0.40 and 1.31 for predicting no change", "least_change_taken_as_resolved": "0.65 eV"}, "hole barrier": {"bar": "missed, with an error in a change of substrate of 0.80 eV, against a bar of 0.40 and 1.71 for predicting no change", "least_change_taken_as_resolved": "0.8 eV"}}, "failed": {"a barrier's change between two metals on one substrate": "an error of 0.44 eV, against a bar of 0.40 and 0.38 for predicting no change", "work of separation": "an error in a change of 1.04 J/m², against a bar of 0.45 and 0.54 for predicting no change"}}, "warnings": ["Under this face, AlInP₂'s ordered cell has planes with unlike shares of In and Al, where a random alloy's are alike. So its bare levels and the values belong to this ordering and ending, and needn't be the alloy's.", "AlInP₂ is a small ordered cell, which stands for a crystal whose mixed atoms are usually disordered. Its gap and band edges may differ from a random one's by a few tenths of an eV.", "Nothing tests how far the two crystals would react in time, or whether this interface could be grown. Other faces, endings or oxygen contents can give very different values."], "caution": "Some of these results are doubtful; see the notes after them.", "substrate": {"formula": "AlInP2", "space_group": "P-4m2", "lattice_lengths_A": [4.0, 4.0, 5.688], "face": "(001)", "cells_in_the_ending": 2, "outer_planes_before_relaxing": "In, P₂ at 1.5 Å, Al₂ at 2.8 Å", "on_the_relaxed_bare_face": "each element's outermost atom lies at a depth of 0.0 Å for In, 0.3 Å for P and 1.7 Å for Al", "hse06_gap_eV": 2.19, "r2scan_rvv10_gap_without_spin_orbit_coupling_eV": 1.84, "spin_orbit_coupling_included": true, "bare_ionisation_energy_eV": 5.24, "bare_electron_affinity_eV": 3.06}, "film": {"formula": "Cu", "space_group": "Fm-3m", "lattice_lengths_A": [3.569, 3.569, 3.569], "face": "(100)", "cells_in_the_ending": 1, "outer_planes_before_relaxing": "Cu, Cu at 1.8 Å", "note": "The lattice lengths are the unstrained crystal's, and the bare levels the strained film's.", "bare_work_function_eV": 4.61}, "fit": "5 cells of Cu(100) on 2 of AlInP₂(001), with [031] along [110], in 32.0 Å² and 67 atoms; the film is strained by +0.2% and +0.2% in the plane and −0.3% along its normal", "values": {"electron_barrier_eV": 0.92, "hole_barrier_eV": 1.26, "work_of_separation_J_per_m2": 1.63, "shortest_distance_across_A": 2.42, "interface_dipole_eV": 0.63}, "standard_errors": {}, "definitions": {"electron_barrier_eV": "The substrate's conduction edge less the Fermi level.", "hole_barrier_eV": "The Fermi level less the substrate's valence edge.", "work_of_separation_J_per_m2": "The energy to part the interface into two relaxed slabs, with the film still strained.", "shortest_distance_across_A": "The shortest distance between an atom of the substrate and one of the film.", "interface_dipole_eV": "How far joining raises the film's levels against the substrate's, from where a common vacuum level puts them."}, "search": ["the learned potential PET-MAD, with D3's dispersion, relaxed 32 placings, and has a work of separation of 1.84 J/m² for this one", "AlInP₂(001) is made neutral by a partly filled outer plane, and ends, before relaxing and in 2 cells of its face, in In, P₂ at 1.5 Å, Al₂ at 2.8 Å", "AlInP₂'s indices are on its ordered cell's axes, and its (001) is the (100) face of its parent zincblende"], "other_endings": [], "bonding": "shortest distance across 2.42 Å (Cu–P, the film's atom first); contacts within 1.17 times their covalent radii and 0.7 Å of both atoms' shortest: Cu–P 12.5 per nm² at 2.42–2.51 Å, Cu–In 12.5 per nm² at 2.56–2.63 Å", "structure": {"cell_A": [[4.0, 4.0, 0.0], [-4.0, 4.0, 0.0], [0.0, 0.0, 46.08]], "symbols": "In P P Al Al P P In In P P Al Al P P In In P P Al Al P P In In P P Al Al P P In Cu Cu Cu Cu Cu Cu Cu Cu Cu Cu Cu Cu Cu Cu Cu Cu Cu Cu Cu Cu Cu Cu Cu Cu Cu Cu Cu Cu Cu Cu Cu Cu Cu Cu Cu", "substrate_atoms": 32, "positions_from_the_learned_potential_A": [[-0.0, 0.01, 6.67], [-0.0, 5.65, 6.98], [-0.0, 2.36, 6.98], [2.0, 2.0, 8.34], [2.0, 6.0, 8.33], [2.02, 4.0, 9.66], [-2.02, 4.0, 9.65], [0.0, 0.0, 11.2], [0.0, 4.0, 11.2], [-0.0, 6.0, 12.75], [0.0, 2.0, 12.75], [2.0, 2.0, 14.04], [2.0, 6.0, 14.04], [2.0, 4.0, 15.34], [-2.0, 4.0, 15.34], [0.0, 0.0, 16.89], [0.0, 4.0, 16.89], [-0.0, 6.0, 18.44], [0.0, 2.0, 18.44], [2.0, 2.0, 19.73], [2.0, 6.0, 19.73], [2.0, 4.0, 21.03], [-2.0, 4.0, 21.03], [4.0, 4.0, 22.6], [-0.0, 4.0, 22.52], [-0.02, 5.94, 24.12], [0.01, 2.06, 24.12], [2.0, 2.0, 25.46], [2.0, 6.0, 25.39], [2.47, 4.03, 26.71], [-2.47, 3.97, 26.71], [-0.0, 3.99, 27.11], [-0.01, 7.99, 39.41], [0.79, 6.39, 37.69], [-0.01, 7.99, 35.92], [0.79, 6.39, 34.17], [3.99, 3.99, 32.44], [0.8, 6.41, 30.65], [3.99, 4.0, 28.59], [-1.61, 3.19, 39.41], [-0.81, 1.59, 37.69], [-1.61, 3.19, 35.92], [-0.81, 1.59, 34.17], [-1.6, 3.19, 32.43], [-0.82, 1.58, 30.65], [-1.68, 3.2, 28.9], [-0.81, 5.59, 39.41], [-0.01, 3.99, 37.69], [-0.81, 5.59, 35.92], [-0.01, 3.99, 34.17], [-0.81, 5.59, 32.42], [-0.01, 3.99, 30.66], [-0.8, 5.64, 29.01], [1.59, 4.79, 39.41], [2.39, 3.19, 37.69], [1.59, 4.79, 35.92], [2.39, 3.19, 34.17], [1.59, 4.8, 32.42], [2.42, 3.21, 30.69], [1.66, 4.78, 28.9], [0.79, 2.39, 39.41], [-2.41, 4.79, 37.69], [0.79, 2.39, 35.92], [-2.41, 4.79, 34.17], [0.79, 2.4, 32.42], [-2.44, 4.77, 30.69], [0.79, 2.34, 29.01]], "relaxed_positions_A": [[-0.0, 0.01, 6.67], [-0.0, 5.65, 6.98], [-0.0, 2.36, 6.98], [2.0, 2.0, 8.34], [2.0, 6.0, 8.33], [2.02, 4.0, 9.66], [-2.02, 4.0, 9.65], [0.0, 0.0, 11.2], [0.0, 4.0, 11.2], [0.0, 6.0, 12.75], [0.0, 2.0, 12.75], [2.0, 2.0, 14.04], [2.0, 6.0, 14.04], [2.0, 4.0, 15.34], [-2.0, 4.0, 15.34], [0.0, 0.0, 16.89], [0.0, 4.0, 16.89], [0.0, 6.0, 18.44], [0.0, 2.0, 18.44], [2.0, 2.0, 19.73], [2.0, 6.0, 19.73], [2.0, 4.0, 21.03], [-2.0, 4.0, 21.03], [4.0, 4.0, 22.59], [-0.0, 4.0, 22.53], [-0.02, 5.95, 24.11], [0.02, 2.05, 24.11], [2.0, 2.0, 25.45], [2.0, 6.0, 25.36], [2.42, 4.04, 26.7], [-2.42, 3.96, 26.7], [-0.0, 3.99, 27.24], [-0.01, 7.99, 39.55], [0.79, 6.39, 37.84], [-0.01, 7.99, 36.07], [0.79, 6.39, 34.32], [3.99, 3.99, 32.55], [0.8, 6.42, 30.73], [4.0, 3.99, 28.53], [-1.61, 3.19, 39.55], [-0.81, 1.59, 37.84], [-1.61, 3.19, 36.07], [-0.81, 1.59, 34.32], [-1.6, 3.18, 32.53], [-0.81, 1.57, 30.74], [-1.7, 3.21, 28.99], [-0.81, 5.59, 39.55], [-0.01, 3.99, 37.84], [-0.81, 5.59, 36.07], [-0.01, 3.99, 34.32], [-0.81, 5.59, 32.54], [-0.01, 3.99, 30.75], [-0.79, 5.66, 29.1], [1.59, 4.79, 39.55], [2.39, 3.19, 37.84], [1.59, 4.79, 36.07], [2.39, 3.19, 34.32], [1.59, 4.8, 32.53], [2.42, 3.21, 30.78], [1.69, 4.77, 28.99], [0.79, 2.39, 39.55], [-2.41, 4.79, 37.84], [0.79, 2.39, 36.07], [-2.41, 4.79, 34.32], [0.79, 2.4, 32.54], [-2.43, 4.77, 30.78], [0.78, 2.32, 29.11]], "largest_force_eV_per_A": 0.013}, "notes_on_the_results": {"known_limit": "Against measurements of liquid metals on crystals with a gap, this method's works of separation did worse than predicting no change. They are those of ideal, clean faces, and can be many times the measured ones, above all on diamond, SiC and nitrides. ", "warnings": ["AlInP₂'s bare levels, and so the dipole, are those of its partly filled plane, and may be far from a real surface's. So may the line-up, where the crystals hardly bond."]}, "run_times": ["structure search with the learned potential PET-MAD and D3 (67 atoms): 168 s on 16 vCPUs (AMD EPYC).", "r²SCAN+rVV10 potentials and edges of a bulk crystal in our DFT code (4 atoms): 5 s on 16 vCPUs (AMD EPYC).", "HSE06 band edges of a bulk crystal in our DFT code (4 atoms): 7 s on 16 vCPUs (AMD EPYC).", "r²SCAN+rVV10 relaxation of a slab in our DFT code, 3 runs (32 to 67 atoms): 39 to 225 s each on 16 vCPUs (AMD EPYC, Intel Xeon).", "r²SCAN+rVV10 single point of a slab in our DFT code, 3 runs (32 to 67 atoms): 38 to 261 s each on 16 vCPUs (Intel Xeon)."]}